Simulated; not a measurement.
{"material": "Pn-3m Cu₂O(110) on R-3m Ca₂PI(10-14)", "family": "junctions of semiconductors and insulators", "design": {"substrate": "Ca2PI", "film": "Cu2O", "fit": 1}, "method": "One abrupt interface between two stoichiometric slabs in vacuum, at 0 K, with the film strained to the substrate. Indices are on the axes of each space group's standard setting. Each crystal was relaxed beforehand in r²SCAN+rVV10 in VASP. The learned potential PET-MAD ranked its faces and endings, and with D3 chose the arrangement, and but for magnetic metals and some other magnets set the film's thinning and inner displacements and each slab's far face, which DFT holds as they are. r²SCAN+rVV10 in our DFT code (PAW, 480 eV, dipole correction) relaxed up to 6 Å on each side of the interface, and the same atoms of each slab alone, for up to three pairs of endings. The values are those of the pair with the highest work of separation less the cost of its two cuts, which is the potential's less what the bare slabs gain in DFT. Band edges are those of the unstrained bulk crystals in HSE06, plus any spin–orbit shift from r²SCAN in VASP, lined up by the atoms' potentials in each slab's middle, and followed to the interface along any field there.", "check_against_measurements": {"summary": "The valence offsets were compared with published measurements on 103 pairs, whatever face was measured, and the conduction offsets on 40, many of them derived from measured gaps. They were 0.91 and 0.93 eV off (root mean square). Half of the valence offsets were within 0.38 eV, but 19 missed by over 1 eV, and the worst by 3.9 eV. Sorted afterwards, those with a face that is said to be made neutral by a partly filled plane, or with a warning of a field, did no better than predicting no change, and those with a gap of over 6 eV were about 1.2 eV off. The work and the dipole are unchecked. About a fifth of the library was added after this comparison: most of its magnets, ordered alloys and semimetals, every crystal of over 24 atoms, and those with Pr, Nd or a noble gas.", "properties": {"valence offset": {"bar": "missed, with a mean error in a change of 0.92 eV, against a bar of 0.35 and 1.76 for predicting no change", "least_change_taken_as_resolved": "0.95 eV"}, "conduction offset": {"bar": "missed, with a mean error in a change of 0.70 eV, against a bar of 0.35 and 1.42 for predicting no change", "least_change_taken_as_resolved": "0.95 eV"}}}, "known_limit": "Our DFT code often warns that a k-mesh, which is shifted off Γ, lacks the crystal's symmetry. For 107 bulk crystals with that warning, the HSE06 gaps were within 0.1 eV of VASP's. Its effect on the slabs is untested.", "warnings": ["Nothing tests how far the two crystals would react in time, or whether this interface could be grown. Other faces, endings or oxygen contents can give very different values."], "caution": "Some of these results are doubtful; see the notes after them.", "substrate": {"formula": "Ca2PI", "space_group": "R-3m", "lattice_lengths_A": [4.289, 4.289, 22.14], "face": "(10-14)", "cells_in_the_ending": 1, "outer_planes_before_relaxing": "CaPI, Ca at 0.5 Å", "on_the_relaxed_bare_face": "each element's outermost atom lies at a depth of 0.0 Å for I, 0.1 Å for Ca and 0.1 Å for P", "hse06_gap_eV": 2.32, "r2scan_rvv10_gap_without_spin_orbit_coupling_eV": 1.91, "spin_orbit_coupling_included": true, "bare_ionisation_energy_eV": 4.44, "bare_electron_affinity_eV": 2.11}, "film": {"formula": "Cu2O", "space_group": "Pn-3m", "lattice_lengths_A": [4.24, 4.24, 4.24], "face": "(110)", "cells_in_the_ending": 1, "outer_planes_before_relaxing": "Cu, Cu₂O₂ at 1.5 Å, Cu₂ at 3.0 Å (the cut goes through a plane of Cu₂, and leaves it partly filled, with Cu)", "on_the_relaxed_bare_face": "each element's outermost atom lies at a depth of 0.0 Å for O and 0.6 Å for Cu", "note": "The lattice lengths are the unstrained crystal's, and the bare levels the strained film's.", "hse06_gap_eV": 1.95, "r2scan_rvv10_gap_without_spin_orbit_coupling_eV": 0.79, "spin_orbit_coupling_included": true, "bare_ionisation_energy_eV": 5.87, "bare_electron_affinity_eV": 3.91}, "fit": "3 cells of Cu₂O(110) on 2 of Ca₂PI(10-14), with [001] along [1-210], in 76.2 Å² and 192 atoms; the film is strained by +1.2% and −1.2% in the plane and +0.1% along its normal", "values": {"valence_offset_eV": -0.07, "conduction_offset_eV": -0.45, "work_of_separation_J_per_m2": 1.54, "shortest_distance_across_A": 2.11, "interface_dipole_eV": 1.35, "alignment": "between types I and II, as the two valence edges are nearly level"}, "standard_errors": {}, "definitions": {"valence_offset_eV": "The film's valence edge less the substrate's.", "conduction_offset_eV": "The film's conduction edge less the substrate's.", "work_of_separation_J_per_m2": "The energy to part the interface into two relaxed slabs, with the film still strained.", "shortest_distance_across_A": "The shortest distance between an atom of the substrate and one of the film.", "interface_dipole_eV": "How far joining raises the film's levels against the substrate's, from where a common vacuum level puts them."}, "search": ["the learned potential PET-MAD, with D3's dispersion, relaxed 32 placings, and has a work of separation of 1.57 J/m² for this one", "Ca₂PI ends, before relaxing and in one cell of its face, in CaPI, Ca at 0.5 Å", "Cu₂O ends, before relaxing and in one cell of its face, in Cu, Cu₂O₂ at 1.5 Å, Cu₂ at 3.0 Å (the cut goes through a plane of Cu₂, and leaves it partly filled, with Cu)"], "other_endings": [], "bonding": "shortest distance across 2.11 Å (Cu–P, the film's atom first); contacts within 1.17 times their covalent radii and 0.7 Å of both atoms' shortest: Cu–P 3.9 per nm² at 2.11–2.27 Å, O–Ca 3.9 per nm² at 2.33–2.62 Å, Cu–Ca 5.2 per nm² at 2.86–3.19 Å", "structure": {"cell_A": [[4.289, 0.0, 0.0], [0.0, 17.776, 0.0], [0.0, 0.0, 53.76]], "symbols": "Ca P I Ca Ca P I Ca Ca P I Ca Ca P I Ca Ca P I Ca Ca P I Ca Ca P I Ca Ca P I Ca Ca P I Ca Ca P I Ca Ca P I Ca Ca P I Ca Cu Cu Cu O O Cu Cu Cu Cu O O Cu Cu Cu Cu O O Cu Cu Cu Cu O O Cu Cu Cu Cu O O Cu Cu Cu Cu O O Cu Cu Cu Cu O O Cu Cu Cu Cu O O Cu Cu Cu Cu O O Cu Cu Cu Cu O O Cu Cu Cu Cu O O Cu Cu Cu Cu O O Cu Cu Cu Cu O O Cu Cu Cu Cu O O Cu Cu Cu Cu O O Cu Cu Cu Cu O O Cu Cu Cu Cu O O Cu Cu Cu Cu O O Cu Cu Cu Cu O O Cu Cu Cu Cu O O Cu Cu Cu Cu O O Cu Cu Cu Cu O O Cu Cu Cu Cu O O Cu Cu Cu Cu O O Cu", "substrate_atoms": 48, "positions_from_the_learned_potential_A": [[0.0, 5.64, 6.93], [2.14, 7.39, 7.02], [2.14, 3.0, 6.89], [0.0, 0.37, 7.24], [2.14, 7.64, 9.84], [4.29, 0.62, 10.08], [4.29, 5.04, 10.1], [2.14, 2.47, 10.28], [4.29, 0.82, 12.9], [2.14, 2.68, 13.14], [2.14, 7.12, 13.14], [0.0, 4.54, 13.39], [2.14, 2.89, 15.98], [4.29, 4.75, 16.23], [4.29, 0.3, 16.23], [2.14, 6.61, 16.47], [4.28, 4.98, 19.07], [2.13, 6.8, 19.36], [2.18, 2.27, 19.36], [4.27, 8.63, 19.52], [2.0, 7.0, 22.53], [0.04, 17.74, 22.46], [0.15, 4.4, 22.16], [2.47, 2.16, 22.95], [0.0, 14.53, 6.93], [2.14, 16.28, 7.02], [2.14, 11.89, 6.89], [0.0, 9.26, 7.24], [2.14, 16.53, 9.84], [4.29, 9.51, 10.08], [4.29, 13.93, 10.1], [2.14, 11.36, 10.28], [4.29, 9.71, 12.9], [2.14, 11.57, 13.14], [2.14, 16.01, 13.14], [0.0, 13.42, 13.39], [2.14, 11.78, 15.98], [4.29, 13.64, 16.23], [4.29, 9.19, 16.23], [2.14, 15.49, 16.47], [4.29, 13.8, 19.03], [2.15, 15.73, 19.28], [2.12, 11.25, 19.27], [0.01, 17.59, 19.51], [2.12, 15.78, 22.03], [4.2, 9.01, 22.24], [4.23, 13.32, 22.17], [1.98, 10.87, 22.85], [1.06, 17.76, 46.87], [2.64, 16.19, 46.07], [2.64, 1.55, 46.06], [3.6, 17.76, 46.19], [1.5, 2.94, 46.2], [0.41, 2.94, 44.75], [0.2, 17.75, 44.54], [2.54, 1.45, 43.2], [2.54, 16.29, 43.19], [3.61, 2.95, 43.24], [1.43, 17.76, 43.17], [0.33, 17.75, 41.72], [0.33, 2.94, 41.72], [2.48, 16.27, 40.22], [2.48, 1.46, 40.22], [3.56, 17.75, 40.22], [1.39, 2.94, 40.22], [0.33, 2.94, 38.72], [0.33, 17.75, 38.72], [2.48, 1.46, 37.22], [2.48, 16.28, 37.22], [3.56, 2.94, 37.22], [1.39, 17.75, 37.22], [0.33, 17.75, 35.72], [0.33, 2.94, 35.72], [2.48, 16.27, 34.22], [2.48, 1.46, 34.22], [3.56, 17.75, 34.22], [1.39, 2.94, 34.22], [0.33, 2.94, 32.72], [0.33, 17.75, 32.72], [2.48, 1.46, 31.22], [2.48, 16.28, 31.22], [3.56, 2.94, 31.22], [1.39, 17.75, 31.22], [0.33, 17.75, 29.72], [0.33, 2.94, 29.72], [2.29, 16.24, 28.43], [2.19, 1.6, 28.4], [3.19, 0.06, 28.54], [1.18, 3.11, 28.07], [0.16, 3.1, 26.47], [0.12, 0.07, 27.19], [2.53, 1.5, 25.77], [2.36, 16.18, 25.74], [3.31, 2.97, 24.98], [1.5, 0.0, 26.02], [4.17, 16.05, 23.97], [1.06, 11.83, 46.87], [2.64, 10.26, 46.07], [2.64, 13.4, 46.06], [3.6, 11.83, 46.19], [1.5, 14.79, 46.2], [0.41, 14.79, 44.75], [0.2, 11.83, 44.54], [2.54, 13.3, 43.2], [2.54, 10.37, 43.19], [3.61, 14.8, 43.24], [1.43, 11.83, 43.17], [0.33, 11.83, 41.72], [0.33, 14.79, 41.72], [2.48, 10.34, 40.22], [2.48, 13.31, 40.22], [3.56, 11.83, 40.22], [1.39, 14.79, 40.22], [0.33, 14.79, 38.72], [0.33, 11.83, 38.72], [2.48, 13.31, 37.22], [2.48, 10.35, 37.22], [3.56, 14.79, 37.22], [1.39, 11.83, 37.22], [0.33, 11.83, 35.72], [0.33, 14.79, 35.72], [2.48, 10.34, 34.22], [2.48, 13.31, 34.22], [3.56, 11.83, 34.22], [1.39, 14.79, 34.22], [0.33, 14.79, 32.72], [0.33, 11.83, 32.72], [2.48, 13.31, 31.22], [2.48, 10.35, 31.22], [3.56, 14.79, 31.22], [1.39, 11.83, 31.22], [0.33, 11.83, 29.72], [0.33, 14.79, 29.72], [2.74, 10.38, 28.4], [2.57, 13.28, 28.14], [3.76, 11.89, 28.09], [1.36, 14.66, 28.21], [0.31, 14.67, 26.68], [0.41, 11.88, 26.48], [2.47, 13.25, 25.32], [2.38, 10.34, 25.76], [3.48, 14.8, 25.22], [1.48, 11.73, 24.95], [4.11, 8.89, 24.34], [1.06, 5.91, 46.87], [2.64, 4.34, 46.07], [2.64, 7.47, 46.06], [3.6, 5.91, 46.19], [1.5, 8.87, 46.2], [0.41, 8.87, 44.75], [0.2, 5.9, 44.54], [2.54, 7.37, 43.2], [2.54, 4.44, 43.19], [3.61, 8.87, 43.24], [1.43, 5.91, 43.17], [0.33, 5.9, 41.72], [0.33, 8.87, 41.72], [2.48, 4.42, 40.22], [2.48, 7.39, 40.22], [3.56, 5.9, 40.22], [1.39, 8.87, 40.22], [0.33, 8.87, 38.72], [0.33, 5.9, 38.72], [2.48, 7.38, 37.22], [2.48, 4.43, 37.22], [3.56, 8.87, 37.22], [1.39, 5.9, 37.22], [0.33, 5.9, 35.72], [0.33, 8.87, 35.72], [2.48, 4.42, 34.22], [2.48, 7.39, 34.22], [3.56, 5.9, 34.22], [1.39, 8.87, 34.22], [0.33, 8.87, 32.72], [0.33, 5.9, 32.72], [2.48, 7.38, 31.22], [2.48, 4.43, 31.22], [3.56, 8.87, 31.22], [1.39, 5.9, 31.22], [0.33, 5.9, 29.72], [0.33, 8.87, 29.72], [2.45, 4.45, 28.03], [2.74, 7.29, 28.39], [3.74, 5.77, 28.08], [1.75, 8.84, 28.55], [0.55, 8.82, 27.17], [0.36, 5.86, 26.43], [2.34, 7.39, 25.65], [2.37, 4.55, 25.23], [3.4, 8.83, 26.07], [1.38, 6.07, 24.85], [0.47, 0.53, 24.51]], "relaxed_positions_A": [[0.0, 5.64, 6.93], [2.14, 7.39, 7.02], [2.14, 3.0, 6.89], [0.0, 0.37, 7.24], [2.14, 7.64, 9.84], [4.29, 0.62, 10.08], [4.29, 5.04, 10.1], [2.14, 2.47, 10.28], [4.29, 0.82, 12.9], [2.14, 2.68, 13.14], [2.14, 7.12, 13.14], [0.0, 4.54, 13.39], [2.14, 2.89, 15.98], [4.29, 4.75, 16.23], [4.29, 0.3, 16.23], [2.14, 6.61, 16.47], [4.28, 4.99, 19.07], [2.13, 6.81, 19.36], [2.18, 2.29, 19.36], [4.27, 8.63, 19.53], [2.01, 7.01, 22.48], [0.03, 17.73, 22.47], [0.14, 4.41, 22.18], [2.46, 2.15, 22.93], [0.0, 14.53, 6.93], [2.14, 16.28, 7.02], [2.14, 11.89, 6.89], [0.0, 9.26, 7.24], [2.14, 16.53, 9.84], [4.29, 9.51, 10.08], [4.29, 13.93, 10.1], [2.14, 11.36, 10.28], [4.29, 9.71, 12.9], [2.14, 11.57, 13.14], [2.14, 16.01, 13.14], [0.0, 13.42, 13.39], [2.14, 11.78, 15.98], [4.29, 13.64, 16.23], [4.29, 9.19, 16.23], [2.14, 15.49, 16.47], [4.29, 13.81, 19.03], [2.15, 15.75, 19.27], [2.12, 11.26, 19.29], [0.01, 17.6, 19.48], [2.11, 15.8, 22.01], [4.21, 9.01, 22.27], [4.23, 13.34, 22.22], [1.98, 10.87, 22.83], [1.06, 17.76, 46.89], [2.64, 16.19, 46.08], [2.64, 1.55, 46.08], [3.6, 17.76, 46.2], [1.5, 2.95, 46.22], [0.41, 2.94, 44.76], [0.2, 17.75, 44.55], [2.55, 1.45, 43.21], [2.54, 16.29, 43.2], [3.62, 2.95, 43.26], [1.43, 17.76, 43.18], [0.33, 17.76, 41.73], [0.33, 2.94, 41.73], [2.48, 16.27, 40.23], [2.48, 1.46, 40.23], [3.56, 17.76, 40.23], [1.39, 2.94, 40.23], [0.33, 2.94, 38.73], [0.33, 17.76, 38.73], [2.48, 1.46, 37.23], [2.48, 16.28, 37.23], [3.56, 2.94, 37.23], [1.39, 17.76, 37.23], [0.33, 17.76, 35.73], [0.33, 2.94, 35.73], [2.48, 16.27, 34.23], [2.48, 1.46, 34.23], [3.56, 17.76, 34.23], [1.39, 2.94, 34.23], [0.33, 2.94, 32.73], [0.33, 17.76, 32.73], [2.48, 1.46, 31.23], [2.48, 16.28, 31.23], [3.56, 2.94, 31.23], [1.39, 17.76, 31.23], [0.33, 17.76, 29.73], [0.33, 2.94, 29.73], [2.29, 16.23, 28.43], [2.2, 1.61, 28.39], [3.18, 0.06, 28.57], [1.18, 3.11, 28.07], [0.16, 3.11, 26.48], [0.09, 0.05, 27.2], [2.51, 1.5, 25.77], [2.34, 16.19, 25.72], [3.32, 2.94, 24.98], [1.48, 0.01, 26.04], [4.16, 16.05, 23.98], [1.06, 11.84, 46.89], [2.64, 10.26, 46.08], [2.64, 13.4, 46.08], [3.6, 11.83, 46.2], [1.5, 14.8, 46.22], [0.41, 14.8, 44.76], [0.2, 11.83, 44.55], [2.55, 13.3, 43.21], [2.54, 10.37, 43.2], [3.62, 14.8, 43.26], [1.43, 11.84, 43.18], [0.33, 11.83, 41.73], [0.33, 14.79, 41.73], [2.48, 10.35, 40.23], [2.48, 13.31, 40.23], [3.56, 11.83, 40.23], [1.39, 14.79, 40.23], [0.33, 14.79, 38.73], [0.33, 11.83, 38.73], [2.48, 13.31, 37.23], [2.48, 10.35, 37.23], [3.56, 14.79, 37.23], [1.39, 11.83, 37.23], [0.33, 11.83, 35.73], [0.33, 14.79, 35.73], [2.48, 10.35, 34.23], [2.48, 13.31, 34.23], [3.56, 11.83, 34.23], [1.39, 14.79, 34.23], [0.33, 14.79, 32.73], [0.33, 11.83, 32.73], [2.48, 13.31, 31.23], [2.48, 10.35, 31.23], [3.56, 14.79, 31.23], [1.39, 11.83, 31.23], [0.33, 11.83, 29.73], [0.33, 14.79, 29.73], [2.75, 10.38, 28.39], [2.56, 13.27, 28.16], [3.77, 11.89, 28.09], [1.36, 14.66, 28.21], [0.29, 14.68, 26.7], [0.43, 11.87, 26.48], [2.47, 13.24, 25.3], [2.4, 10.33, 25.74], [3.46, 14.8, 25.24], [1.49, 11.72, 24.94], [4.11, 8.89, 24.37], [1.06, 5.91, 46.89], [2.64, 4.34, 46.08], [2.64, 7.48, 46.08], [3.6, 5.91, 46.2], [1.5, 8.87, 46.22], [0.41, 8.87, 44.76], [0.2, 5.9, 44.55], [2.55, 7.37, 43.21], [2.54, 4.44, 43.2], [3.62, 8.87, 43.26], [1.43, 5.91, 43.18], [0.33, 5.91, 41.73], [0.33, 8.87, 41.73], [2.48, 4.42, 40.23], [2.48, 7.39, 40.23], [3.56, 5.91, 40.23], [1.39, 8.87, 40.23], [0.33, 8.87, 38.73], [0.33, 5.91, 38.73], [2.48, 7.38, 37.23], [2.48, 4.43, 37.23], [3.56, 8.87, 37.23], [1.39, 5.91, 37.23], [0.33, 5.91, 35.73], [0.33, 8.87, 35.73], [2.48, 4.42, 34.23], [2.48, 7.39, 34.23], [3.56, 5.91, 34.23], [1.39, 8.87, 34.23], [0.33, 8.87, 32.73], [0.33, 5.91, 32.73], [2.48, 7.38, 31.23], [2.48, 4.43, 31.23], [3.56, 8.87, 31.23], [1.39, 5.91, 31.23], [0.33, 5.91, 29.73], [0.33, 8.87, 29.73], [2.45, 4.45, 28.06], [2.75, 7.28, 28.37], [3.76, 5.77, 28.08], [1.77, 8.83, 28.58], [0.58, 8.82, 27.18], [0.38, 5.86, 26.42], [2.36, 7.39, 25.63], [2.38, 4.53, 25.2], [3.41, 8.83, 26.1], [1.4, 6.06, 24.85], [0.45, 0.53, 24.53]], "largest_force_eV_per_A": 0.047}, "notes_on_the_results": {"warnings": ["Alone, the slab of Cu₂O has states deep in its gap, as a face that isn't fully reconstructed does. Its bare levels, the dipole and the work may therefore be far from a real surface's, and so may the line-up where the crystals hardly bond.", "The joined cell has rearranged, moving an atom of Cu in Cu₂O by 2.6 Å, and another search could end elsewhere.", "Alone, the slab of Cu₂O has rearranged, moving an atom of Cu by 2.1 Å. Its bare levels are that slab's, and the work is measured against it."]}, "run_times": ["structure search with the learned potential PET-MAD and D3 (192 atoms): 318 s on 16 vCPUs (AMD EPYC).", "r²SCAN+rVV10 potentials and edges of a bulk crystal in our DFT code, 2 runs (4 to 6 atoms): 6 s each on 16 vCPUs (AMD EPYC).", "HSE06 band edges of a bulk crystal in our DFT code, 2 runs (4 to 6 atoms): 7 to 9 s each on 16 vCPUs (AMD EPYC).", "r²SCAN+rVV10 relaxation of a slab in our DFT code, 3 runs (48 to 192 atoms): 39 to 1,435 s each on 16 vCPUs (Intel Xeon).", "r²SCAN+rVV10 single point of a slab in our DFT code, 3 runs (48 to 192 atoms): 38 to 842 s each on 16 vCPUs (Intel Xeon)."]}